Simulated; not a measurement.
{"property": "local vibrational modes of a defect", "host": "crystalline InGaZnO₄, with Ga and Zn ordered in rows", "formula": "InGaZnO4", "defect": "P on a site of O", "symbol": "P_O", "charge": "-1", "space_group_of_the_host": "P2/m", "series": ["Local modes of an atom on a site of O in crystalline InGaZnO₄, with Ga and Zn ordered in rows", "Local modes of P_O in crystalline InGaZnO₄, with Ga and Zn ordered in rows, by charge", "Local modes of P_O(-1) across hosts"], "method": "Every value is calculated by DFT, and not measured, in the plane-wave PAW program VASP 6.6.1, and is in the meta-GGA r²SCAN unless it's under another method's name. The cell has 84 sites, on the lattice of r²SCAN in our DFT code, with one mean-value k-point, a cutoff of 500 eV and the PAW files Ga_d_GW, In_d, O_GW_new, P_GW and Zn_GW. Its charge has a uniform background, and its forces no correction for that. Each run began with a rough one in PBEsol, from neutral atoms, whose mismatch in charge can set off a BRMIX warning there. The form and spin that it starts from were the lowest at this charge in HSE06, in a search of many sites, shapes and spins in our DFT code, in which this charge is stable for some Fermi levels. That leaves out states whose carrier spreads into the host's bands. Such a search misses a lower form in about 4% of cases. r²SCAN relaxed that start, and moved the light atom (P#1) by ±0.02 Å along three axes. The other force constants began as the perfect supercell's in r²SCAN, with guessed springs for new bonds. Those that a local mode needs were then calculated, by further moves along it, until at least 95% of it lay along calculated moves. That analysis is by our own code. To compare methods, the screened hybrid HSE06 and the GGAs PBEsol and RPBE were each set to relax the defect in that cell, and to move one light atom there along its stiffest axis. All keep that one lattice. Each method's own would change its values. There is no dispersion term, spin–orbit coupling, temperature or zero-point expansion of the lattice.", "lab_check": "For modes of heavier atoms, r²SCAN passed a check against 45 measured lines in semiconductors, with none in an oxide. It found no mode for one. Its harmonic values of the rest were 2.0% off on average and 9% at worst, and its changes between defects in one host were 8% off, with the right sign in 269 of the 270 that were over 3%. HSE06 was about 2% off, and PBEsol and RPBE 3 to 4% too low. Over both H and heavier atoms, 45 isotope shifts were 4.6% off. Most of the measured lines were read in abstracts, reviews and tables, and no mode in a gap of the host's bands was among them.", "known_error": "In 95 defects in oxides, nitrides and other crystals with wide gaps, a cell of about twice this size changed local modes by 0.5% on average and 2.6% at most, but for one that relaxed otherwise. A 2×2×2 k-mesh changed those of about 120 defects by 0.2% on average and 3% at most. Harder PAW files at 950 eV changed 115 defects' modes by 0.5% on average and 7% at most. Moving every atom changed three defects' by at most 0.2%. A mode near a band's edge can count as local in one cell and not in another, and one can be missed if it's weakly localised, above all in a gap, or if it lies mostly on a displaced neighbour. Under 1,000 cm⁻¹ HSE06's values, which come from its forces, are now and then rough. ", "definitions": "A local mode here lies outside the perfect crystal's phonon bands (over 1% above their top, or in a gap and 2.5% clear of them), and has at least 30% of its kinetic energy on the light atoms and their neighbours. The defect's other atoms may have modes of their own, which are given apart, and only where they were calculated and lie over 2% above the bands. The point group is that of the atoms within about 3 Å of the defect, to 0.05 Å. Modes that it makes degenerate are given as one, at their mean, since the cell's shape and its k-points can split them, and can lower the point group too. Wavenumbers are harmonic unless they're called anharmonic, and are for each element's commonest isotope. Whether a mode shows in infrared absorption or Raman scattering isn't calculated. A light atom's force constants and own wavenumbers are with every other atom held, along its three principal axes, and aren't lines of a spectrum. Its quartiles are those of the wavenumbers among which its kinetic energy along that axis is shared once all atoms move. Inside the host's bands these are rough, since they rest mostly on the perfect crystal's force constants, and are no sharp lines. A small v is a vacancy.", "notes": ["In the search r²SCAN preferred a somewhat different structure, so in r²SCAN this one may be metastable."], "structure_in_r²SCAN": {"shape": "One P lies on a 4-fold site of O, with 1 Zn at 2.16 Å and 3 In at 2.39 to 2.40 Å.", "point_group": "Cs", "atoms_Å": {"P#1": "0.000 0.000 0.000", "Zn#2": "0.060 0.015 2.157", "In#3": "-1.678 -0.987 -1.381", "In#4": "1.759 -0.961 -1.316", "In#5": "0.056 1.982 -1.348"}, "largest_force_left_eV/Å": 0.004}, "electrons_in_r²SCAN": {"net_spin_μB": 0, "least_gap_within_one_spin_at_the_k_point_eV": 2.02, "energies_of_other_net_spins_above_it_unrelaxed_eV": {"2 μB": 2.18}}, "top_of_the_host's_phonon_bands_in_r²SCAN": "697 cm⁻¹, from the force constants of a perfect cell of 168 sites. Those lack the long-range field of the longest longitudinal optical waves, which may lie higher, or in a gap. Without that field a gap among the optical bands can also close, and a mode in it then isn't listed.", "local_modes": "In r²SCAN none was found about P#1, whose motion is shared among the host's own modes, or only weakly localised.", "light_atoms_in_r²SCAN": [{"atom": "P#1", "neighbours_Å": {"Zn#2": 2.158, "In#3": 2.386, "In#4": 2.398, "In#5": 2.398}, "principal_axes": [{"axis": "0.03 0.01 1.00", "force_constant_eV/Å²": 27.7, "own_wavenumber_cm⁻¹": 494, "quartiles_cm⁻¹": [450, 530, 560]}, {"axis": "0.85 0.52 -0.03", "force_constant_eV/Å²": 14.0, "own_wavenumber_cm⁻¹": 350, "quartiles_cm⁻¹": [330, 340, 400]}, {"axis": "-0.52 0.85 0.01", "force_constant_eV/Å²": 12.7, "own_wavenumber_cm⁻¹": 334, "quartiles_cm⁻¹": [310, 330, 390]}]}], "own_wavenumber_of_P#1_along_its_stiffest_axis": {"by_method_cm⁻¹": {"r²SCAN": 494, "HSE06": 490, "PBEsol": 477, "RPBE": 491, "r²SCAN with harder PAW files at 950 eV": 493}, "methods'_range_as_%_of_their_mean": 3.5}, "bonds_by_method_Å": {"P#1–Zn#2": {"r²SCAN": 2.158, "HSE06": 2.171, "PBEsol": 2.16, "RPBE": 2.156, "r²SCAN with harder PAW files at 950 eV": 2.158}}, "host_crystal": {"primitive_cell_Å": ["6.6346 0.0248 0.0275", "-1.6479 2.8543 0.0000", "1.6985 0.9806 8.6074"], "supercell_matrices": {"84 sites": [[1, 2, -1], [0, -2, -1], [-1, 2, 0]]}}, "run_times": ["r²SCAN relaxation, force constants and local modes, in VASP, in the small cell, begun again by direct minimisation as density mixing had failed (84 atoms): 6,279 s on 16 vCPUs (AMD EPYC).", "HSE06 relaxation and displacements, in VASP, in the small cell (84 atoms): 2,053 s on 32 vCPUs (Intel Xeon).", "PBEsol relaxation and displacements, in VASP, in the small cell (84 atoms): 674 s on 16 vCPUs (AMD EPYC).", "RPBE relaxation and displacements, in VASP, in the small cell (84 atoms): 437 s on 16 vCPUs (Intel Xeon).", "r²SCAN relaxation and displacements, in VASP, in the small cell, with harder PAW files at 950 eV, begun again by direct minimisation as density mixing had failed (84 atoms): 12,481 s on 16 vCPUs (Intel Xeon).", "r²SCAN single point at another spin, in VASP, in the small cell (84 atoms): 337 s on 16 vCPUs (AMD EPYC)."]}